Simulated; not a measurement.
{"material": "amorphous Ge₂₈Si₉Se₆₃", "family": "chalcogenide glasses", "design": {"Ge": 28, "As": 0, "Sb": 0, "Si": 9, "Ga": 0, "chalcogens": {"Se": 100}}, "nominal_atomic_percent": {"Ge": 28, "Si": 9, "Se": 63.0}, "method": "One small cell of this glass, which a learned potential quenched from the melt. r²SCAN-D3 in the DFT code relaxed the atoms without spin, in a cell whose volume the potential had set, and HSE06 was run on the result. A gap lies between a cell's highest filled and lowest empty levels at Γ. The gap without tail states leaves about four orbitals per hundred atoms out of each band. The formation energy is from the elements' crystals, with no correction. The quench is many orders of magnitude faster than any real melt's, and the glass has no hydrogen or pores, so a deposited film may be denser or lighter. This composition may crystallise or unmix when it is really melted. In tests r²SCAN-D3 lowered the potential's resting cells by 20 to 75 meV/atom, so the potential's structures are approximate.", "check_against_measurements": "None of these values has been checked against measurements.", "atoms_in_the_cell": {"Ge": 22, "Se": 50, "Si": 7}, "shows_crystalline_order": false, "formation_energy_ev_per_atom": -0.225, "r2scan_gap_ev": 1.16, "r2scan_gap_without_tail_states_ev": 1.672, "hse06_gap_ev": 1.608, "hse06_gap_without_tail_states_ev": 2.196, "relaxation": {"converged": true, "steps": 15, "energy_change_ev": -2.265, "largest_force_left_ev_per_angstrom": 0.016}, "structure_from_the_learned_potential": {"cubic_cell_side_angstrom": 13.44, "positions_angstrom": {"Ge": [[1.752, 2.541, 7.87], [13.333, 5.62, 7.663], [5.443, 5.114, 11.268], [6.287, 4.401, 8.608], [7.502, 7.366, 7.015], [11.353, 10.184, 3.237], [10.592, 13.08, 13.352], [9.162, 12.284, 10.74], [2.62, 4.495, 4.962], [9.405, 8.674, 9.222], [7.474, 1.293, 8.583], [1.17, 9.265, 5.367], [11.582, 9.757, 6.645], [6.149, 1.144, 5.73], [12.109, 4.812, 2.275], [4.164, 13.125, 0.077], [9.041, 2.696, 11.736], [6.783, 8.162, 3.496], [11.826, 1.405, 2.125], [3.224, 8.444, 2.44], [10.986, 5.644, 10.094], [4.998, 0.622, 2.896]], "Se": [[4.085, 1.159, 11.652], [5.304, 7.419, 12.578], [1.442, 9.966, 1.798], [5.379, 9.5, 2.128], [3.787, 12.036, 7.659], [11.636, 1.458, 4.5], [6.553, 4.023, 13.206], [5.248, 2.075, 7.842], [9.327, 11.163, 12.831], [12.069, 6.918, 1.197], [10.837, 7.999, 10.935], [2.678, 6.245, 1.615], [13.415, 5.511, 10.09], [9.278, 8.383, 3.372], [5.848, 2.627, 3.889], [10.353, 11.244, 5.166], [12.683, 3.067, 7.488], [8.534, 7.258, 0.067], [12.57, 12.765, 1.218], [7.162, 7.849, 9.326], [3.528, 11.431, 9.962], [3.098, 4.664, 11.717], [12.541, 8.341, 4.657], [1.722, 1.065, 11.521], [10.718, 4.374, 12.185], [1.603, 7.99, 11.925], [0.33, 12.895, 8.531], [9.59, 11.038, 8.758], [2.413, 4.97, 7.423], [7.032, 13.322, 10.465], [10.87, 0.55, 11.116], [4.038, 10.781, 12.818], [2.846, 0.496, 1.873], [6.316, 13.341, 1.067], [8.294, 0.493, 6.504], [1.223, 11.61, 5.041], [9.775, 4.643, 2.669], [5.044, 12.688, 4.829], [9.974, 7.653, 7.086], [13.426, 4.973, 4.381], [0.27, 11.109, 11.766], [6.275, 5.905, 2.876], [13.194, 3.068, 1.126], [1.949, 1.991, 5.334], [6.444, 9.028, 5.703], [1.22, 9.274, 7.764], [6.762, 5.241, 6.321], [9.582, 1.319, 1.256], [8.58, 3.357, 9.149], [2.995, 7.901, 4.76]], "Si": [[9.887, 6.775, 1.842], [6.645, 6.12, 0.627], [1.618, 11.476, 7.28], [3.141, 6.6, 12.875], [1.878, 10.004, 12.993], [1.548, 12.476, 10.453], [13.249, 2.851, 5.271]]}}, "structure_relaxed_by_dft": {"cubic_cell_side_angstrom": 13.44, "positions_angstrom": {"Ge": [[1.688, 2.729, 7.864], [13.27, 5.672, 7.904], [5.671, 4.92, 11.578], [6.651, 4.767, 8.448], [7.677, 7.422, 6.806], [10.746, 9.788, 3.046], [10.628, 13.079, 13.225], [9.083, 12.195, 10.679], [2.291, 4.889, 4.845], [9.483, 8.481, 9.338], [7.482, 1.443, 8.683], [1.012, 9.362, 5.411], [11.229, 10.178, 6.373], [6.386, 1.095, 5.718], [12.214, 4.692, 2.316], [4.249, 13.178, 0.095], [8.871, 2.822, 11.885], [6.881, 8.871, 3.326], [11.907, 1.308, 2.064], [2.864, 8.501, 2.407], [10.96, 5.481, 10.164], [5.277, 0.545, 2.867]], "Se": [[4.073, 1.23, 11.7], [5.461, 7.343, 12.643], [0.993, 9.811, 1.56], [4.706, 9.877, 2.382], [3.866, 12.14, 7.548], [11.609, 1.319, 4.426], [6.451, 4.004, 0.38], [5.4, 2.144, 7.672], [9.308, 11.149, 12.802], [12.127, 6.793, 1.289], [10.975, 7.938, 10.976], [2.676, 6.287, 1.496], [13.438, 5.202, 10.229], [9.537, 7.701, 3.842], [6.151, 2.546, 3.841], [9.748, 11.182, 4.756], [12.57, 3.005, 7.493], [8.592, 7.171, 0.267], [12.651, 12.769, 0.991], [7.262, 7.413, 9.225], [3.637, 11.518, 9.862], [3.18, 4.71, 11.682], [12.401, 8.524, 4.684], [1.752, 0.973, 11.663], [10.637, 4.296, 12.297], [1.936, 8.117, 11.641], [0.448, 12.992, 8.469], [9.052, 10.785, 8.792], [2.297, 5.209, 7.318], [6.988, 13.341, 10.439], [10.828, 0.393, 10.949], [3.865, 10.946, 12.686], [3.062, 0.547, 1.967], [6.457, 13.201, 0.966], [8.473, 0.545, 6.728], [1.309, 11.687, 4.968], [9.909, 4.336, 2.724], [5.471, 12.571, 4.75], [10.106, 7.828, 7.108], [13.081, 4.963, 4.589], [0.202, 11.053, 11.533], [6.116, 6.453, 3.079], [13.403, 2.961, 1.269], [1.865, 2.063, 5.322], [6.308, 8.967, 5.816], [1.228, 9.39, 7.769], [7.515, 5.166, 6.184], [9.686, 1.331, 1.168], [8.726, 3.391, 9.267], [2.642, 7.785, 4.692]], "Si": [[9.932, 6.513, 1.982], [6.645, 6.174, 0.956], [1.737, 11.557, 7.205], [3.238, 6.637, 12.782], [1.764, 10.028, 12.873], [1.612, 12.478, 10.383], [13.138, 2.737, 5.32]]}}, "run_times": ["a learned potential's quench at 0.5 K/ps in LAMMPS, 4 melts to a run, 4 runs (400 atoms): 4,365 to 4,528 s each on 4 vCPUs (Intel Xeon).", "a learned potential's quench of 6 small cells in LAMMPS (79 atoms): 217 s on 4 vCPUs (AMD EPYC).", "r²SCAN-D3 relaxation, 6 runs (78 to 79 atoms): 94 to 580 s each on 16 vCPUs (AMD EPYC, Intel Xeon).", "r²SCAN-D3 single point, 6 runs (78 to 79 atoms): 9 to 46 s each on 16 vCPUs (AMD EPYC, Intel Xeon).", "HSE06 single point, 6 runs (78 to 79 atoms): 21 to 66 s each on 16 vCPUs (AMD EPYC, Intel Xeon)."]}